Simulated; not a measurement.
{"material": "Pm-3m RbGeI₃(100) on Pnma Sb₂S₃(100)", "family": "junctions of semiconductors and insulators", "design": {"substrate": "Sb2S3", "film": "RbGeI3", "fit": 1}, "method": "One abrupt interface between two stoichiometric slabs in vacuum, at 0 K, with the film strained to the substrate. Indices are on the axes of each space group's standard setting. Each crystal was relaxed beforehand in r²SCAN+rVV10 in VASP. The learned potential PET-MAD ranked its faces and endings, and with D3 chose the arrangement, and but for magnetic metals and some other magnets set the film's thinning and inner displacements and each slab's far face, which DFT holds as they are. r²SCAN+rVV10 in our DFT code (PAW, 480 eV, dipole correction) relaxed up to 6 Å on each side of the interface, and the same atoms of each slab alone, for up to three pairs of endings. The values are those of the pair with the highest work of separation less the cost of its two cuts, which is the potential's less what the bare slabs gain in DFT. Band edges are those of the unstrained bulk crystals in HSE06, plus any spin–orbit shift from r²SCAN in VASP, lined up by the atoms' potentials in each slab's middle, and followed to the interface along any field there.", "check_against_measurements": {"summary": "The valence offsets were compared with published measurements on 103 pairs, whatever face was measured, and the conduction offsets on 40, many of them derived from measured gaps. They were 0.91 and 0.93 eV off (root mean square). Half of the valence offsets were within 0.38 eV, but 19 missed by over 1 eV, and the worst by 3.9 eV. Sorted afterwards, those with a face that is said to be made neutral by a partly filled plane, or with a warning of a field, did no better than predicting no change, and those with a gap of over 6 eV were about 1.2 eV off. The work and the dipole are unchecked. About a fifth of the library was added after this comparison: most of its magnets, ordered alloys and semimetals, every crystal of over 24 atoms, and those with Pr, Nd or a noble gas.", "properties": {"valence offset": {"bar": "missed, with a mean error in a change of 0.92 eV, against a bar of 0.35 and 1.76 for predicting no change", "least_change_taken_as_resolved": "0.95 eV"}, "conduction offset": {"bar": "missed, with a mean error in a change of 0.70 eV, against a bar of 0.35 and 1.42 for predicting no change", "least_change_taken_as_resolved": "0.95 eV"}}}, "warnings": ["Nothing tests how far the two crystals would react in time, or whether this interface could be grown. Other faces, endings or oxygen contents can give very different values."], "caution": "Some of these results are doubtful; see the notes after them.", "substrate": {"formula": "Sb2S3", "space_group": "Pnma", "lattice_lengths_A": [11.443, 3.839, 11.22], "face": "(100)", "cells_in_the_ending": 1, "outer_planes_before_relaxing": "S, SbS at 0.8 Å, SbS at 1.9 Å, SbS at 2.8 Å", "on_the_relaxed_bare_face": "each element's outermost atom lies at a depth of 0.0 Å for S and 0.7 Å for Sb", "hse06_gap_eV": 1.78, "r2scan_rvv10_gap_without_spin_orbit_coupling_eV": 1.47, "spin_orbit_coupling_included": true, "bare_ionisation_energy_eV": 5.79, "bare_electron_affinity_eV": 4.0}, "film": {"formula": "RbGeI3", "space_group": "Pm-3m", "lattice_lengths_A": [5.826, 5.826, 5.826], "face": "(100)", "cells_in_the_ending": 2, "outer_planes_before_relaxing": "GeI₂, Rb₂I₂ at 2.9 Å", "on_the_relaxed_bare_face": "each element's outermost atom lies at a depth of 0.0 Å for I, 0.1 Å for Ge and 3.3 Å for Rb", "note": "The lattice lengths are the unstrained crystal's, and the bare levels the strained film's.", "hse06_gap_eV": 0.36, "r2scan_rvv10_gap_without_spin_orbit_coupling_eV": 0.33, "spin_orbit_coupling_included": true, "bare_ionisation_energy_eV": 5.14, "bare_electron_affinity_eV": 4.78}, "fit": "4 cells of RbGeI₃(100) on 3 of Sb₂S₃(100), with [010] along [001], in 129.2 Å² and 200 atoms; the film is strained by −1.2% and −3.7% in the plane and +0.9% along its normal", "values": {"valence_offset_eV": 1.31, "conduction_offset_eV": -0.12, "work_of_separation_J_per_m2": 0.24, "shortest_distance_across_A": 2.56, "interface_dipole_eV": 0.66, "alignment": "between types I and II, as the two conduction edges are nearly level"}, "standard_errors": {}, "definitions": {"valence_offset_eV": "The film's valence edge less the substrate's.", "conduction_offset_eV": "The film's conduction edge less the substrate's.", "work_of_separation_J_per_m2": "The energy to part the interface into two relaxed slabs, with the film still strained.", "shortest_distance_across_A": "The shortest distance between an atom of the substrate and one of the film.", "interface_dipole_eV": "How far joining raises the film's levels against the substrate's, from where a common vacuum level puts them."}, "search": ["the learned potential PET-MAD, with D3's dispersion, relaxed 32 placings, and has a work of separation of 0.24 J/m² for this one", "Sb₂S₃ ends, before relaxing and in one cell of its face, in S, SbS at 0.8 Å, SbS at 1.9 Å, SbS at 2.8 Å", "RbGeI₃(100) is made neutral by a partly filled outer plane, and ends, before relaxing and in 2 cells of its face, in GeI₂, Rb₂I₂ at 2.9 Å"], "other_endings": [], "bonding": "shortest distance across 2.56 Å (Ge–S, the film's atom first); contacts within 1.17 times their covalent radii and 0.7 Å of both atoms' shortest: Ge–S 0.8 per nm² at 2.56 Å", "structure": {"cell_A": [[0.0, 11.22, 0.0], [-11.517, 0.0, 0.0], [0.0, 0.0, 60.48]], "symbols": "S Sb S S Sb Sb S S Sb S S Sb S S Sb Sb S S Sb S S Sb S S Sb Sb S S Sb S S Sb S S Sb Sb S S Sb S S Sb S S Sb Sb S S Sb S S Sb S S Sb Sb S S Sb S S Sb S S Sb Sb S S Sb S S Sb S S Sb Sb S S Sb S S Sb S S Sb Sb S S Sb S S Sb S S Sb Sb S S Sb S S Sb S S Sb Sb S S Sb S S Sb S S Sb Sb S S Sb S Ge I I Rb I Rb I Ge I I Ge I I Rb I Rb I Ge I I Ge I I Rb I Rb I Ge I I Ge I I Rb I Rb I Ge I I Ge I I Rb I Rb I Ge I I Ge I I Rb I Rb I Ge I I Ge I I Rb I Rb I Ge I I Ge I I Rb I Rb I Ge I I", "substrate_atoms": 120, "positions_from_the_learned_potential_A": [[-6.73, 2.08, 6.78], [-4.81, 0.43, 7.47], [-4.81, 4.95, 7.52], [-6.72, 9.77, 8.59], [-6.73, 3.83, 8.7], [-4.8, 7.6, 9.45], [-4.8, 1.31, 9.74], [-6.72, 6.25, 10.49], [-6.73, 10.8, 10.83], [-4.8, 9.02, 11.5], [-6.72, 3.47, 12.51], [-4.8, 5.22, 13.16], [-4.8, 0.68, 13.43], [-6.72, 6.98, 14.28], [-6.72, 1.95, 14.52], [-4.8, 9.27, 15.18], [-4.8, 4.24, 15.42], [-6.72, 10.54, 16.27], [-6.72, 6.0, 16.54], [-4.8, 7.75, 17.2], [-6.72, 2.14, 18.23], [-4.8, 0.39, 18.88], [-4.8, 4.93, 19.15], [-6.72, 9.85, 20.0], [-6.72, 3.66, 20.25], [-4.8, 7.56, 20.9], [-4.8, 1.37, 21.15], [-6.72, 6.29, 21.99], [-6.72, 10.83, 22.27], [-4.8, 9.08, 22.92], [-6.65, 3.45, 23.97], [-4.8, 5.15, 24.57], [-4.8, 0.62, 24.92], [-6.76, 6.94, 25.75], [-6.71, 1.91, 26.02], [-4.84, 9.28, 26.67], [-4.76, 4.28, 26.88], [-6.72, 10.55, 27.83], [-6.71, 5.97, 28.01], [-4.86, 7.67, 28.7], [-2.89, 2.08, 6.78], [-0.97, 0.43, 7.47], [-0.97, 4.95, 7.52], [-2.88, 9.77, 8.59], [-2.89, 3.83, 8.7], [-0.96, 7.6, 9.45], [-0.96, 1.31, 9.74], [-2.88, 6.25, 10.49], [-2.89, 10.8, 10.83], [-0.97, 9.02, 11.5], [-2.88, 3.47, 12.51], [-0.96, 5.22, 13.16], [-0.96, 0.68, 13.43], [-2.88, 6.98, 14.28], [-2.88, 1.95, 14.52], [-0.96, 9.27, 15.18], [-0.96, 4.24, 15.42], [-2.88, 10.54, 16.27], [-2.88, 6.0, 16.54], [-0.96, 7.75, 17.2], [-2.88, 2.14, 18.23], [-0.96, 0.39, 18.88], [-0.96, 4.93, 19.15], [-2.88, 9.85, 20.0], [-2.88, 3.66, 20.25], [-0.96, 7.56, 20.9], [-0.96, 1.37, 21.15], [-2.88, 6.29, 21.99], [-2.88, 10.83, 22.27], [-0.96, 9.08, 22.92], [-2.9, 3.43, 23.96], [-0.93, 5.2, 24.59], [-0.97, 0.67, 24.91], [-2.84, 7.08, 25.8], [-2.86, 1.9, 25.98], [-1.07, 9.13, 26.68], [-0.97, 4.22, 26.84], [-2.92, 10.44, 27.77], [-2.9, 5.97, 28.0], [-0.89, 7.66, 28.71], [-10.57, 2.08, 6.78], [-8.65, 0.43, 7.47], [-8.65, 4.95, 7.52], [-10.56, 9.77, 8.59], [-10.56, 3.83, 8.7], [-8.64, 7.6, 9.45], [-8.64, 1.31, 9.74], [-10.56, 6.25, 10.49], [-10.57, 10.8, 10.83], [-8.64, 9.02, 11.5], [-10.56, 3.47, 12.51], [-8.64, 5.22, 13.16], [-8.64, 0.68, 13.43], [-10.56, 6.98, 14.28], [-10.56, 1.95, 14.52], [-8.64, 9.27, 15.18], [-8.64, 4.24, 15.42], [-10.56, 10.54, 16.27], [-10.56, 6.0, 16.54], [-8.64, 7.75, 17.2], [-10.56, 2.14, 18.23], [-8.64, 0.39, 18.88], [-8.64, 4.93, 19.15], [-10.56, 9.85, 20.0], [-10.56, 3.66, 20.25], [-8.64, 7.56, 20.9], [-8.64, 1.37, 21.15], [-10.56, 6.29, 21.99], [-10.56, 10.83, 22.27], [-8.64, 9.08, 22.92], [-10.59, 3.47, 23.92], [-8.61, 5.26, 24.61], [-8.61, 0.73, 24.88], [-10.54, 6.92, 25.73], [-10.56, 2.01, 25.97], [-8.59, 9.3, 26.71], [-8.64, 4.17, 26.81], [-10.53, 10.61, 27.67], [-10.55, 5.96, 27.99], [-8.66, 7.71, 28.69], [-9.83, 5.64, 53.61], [-0.06, 7.67, 53.7], [-0.07, 3.63, 53.7], [-0.7, 8.58, 50.27], [-9.22, 5.64, 50.81], [-0.7, 2.74, 50.26], [-9.36, 0.04, 50.63], [-9.35, 5.65, 47.71], [-9.35, 8.46, 47.71], [-0.71, 5.65, 47.71], [-9.35, 0.04, 47.71], [-9.35, 2.85, 47.71], [-0.71, 0.04, 47.71], [-0.71, 8.46, 44.77], [-9.35, 5.65, 44.77], [-0.71, 2.85, 44.77], [-9.35, 0.04, 44.77], [-9.35, 5.65, 41.83], [-9.35, 8.46, 41.83], [-0.71, 5.65, 41.83], [-9.35, 0.04, 41.83], [-9.35, 2.85, 41.83], [-0.71, 0.04, 41.83], [-0.71, 8.46, 38.89], [-9.35, 5.65, 38.89], [-0.71, 2.85, 38.89], [-9.35, 0.04, 38.89], [-9.35, 5.65, 35.95], [-9.35, 8.46, 35.95], [-0.71, 5.65, 35.95], [-9.35, 0.04, 35.95], [-9.35, 2.85, 35.95], [-0.71, 0.04, 35.95], [-0.63, 8.2, 33.42], [-9.35, 5.67, 32.96], [-0.65, 2.76, 33.14], [-9.01, 0.05, 33.1], [-9.89, 11.2, 29.99], [-10.38, 2.65, 29.78], [-0.83, 10.7, 30.95], [-4.07, 5.64, 53.61], [-5.82, 7.67, 53.7], [-5.82, 3.63, 53.7], [-6.46, 8.58, 50.27], [-3.46, 5.64, 50.81], [-6.46, 2.74, 50.26], [-3.6, 0.04, 50.63], [-3.59, 5.65, 47.71], [-3.59, 8.46, 47.71], [-6.47, 5.65, 47.71], [-3.59, 0.04, 47.71], [-3.59, 2.85, 47.71], [-6.47, 0.04, 47.71], [-6.47, 8.46, 44.77], [-3.59, 5.65, 44.77], [-6.47, 2.85, 44.77], [-3.59, 0.04, 44.77], [-3.59, 5.65, 41.83], [-3.59, 8.46, 41.83], [-6.47, 5.65, 41.83], [-3.59, 0.04, 41.83], [-3.59, 2.85, 41.83], [-6.47, 0.04, 41.83], [-6.47, 8.46, 38.89], [-3.59, 5.65, 38.89], [-6.47, 2.85, 38.89], [-3.59, 0.04, 38.89], [-3.59, 5.65, 35.95], [-3.59, 8.46, 35.95], [-6.47, 5.65, 35.95], [-3.59, 0.04, 35.95], [-3.59, 2.85, 35.95], [-6.47, 0.04, 35.95], [-6.54, 8.32, 33.25], [-3.6, 5.72, 33.02], [-6.55, 2.97, 33.5], [-4.23, 0.1, 32.74], [-4.46, 0.85, 30.01], [-2.74, 2.88, 29.97], [-6.64, 2.44, 29.99]], "relaxed_positions_A": [[-6.73, 2.08, 6.78], [-4.81, 0.43, 7.47], [-4.81, 4.95, 7.52], [-6.72, 9.77, 8.59], [-6.73, 3.83, 8.7], [-4.8, 7.6, 9.45], [-4.8, 1.31, 9.74], [-6.72, 6.25, 10.49], [-6.73, 10.8, 10.83], [-4.8, 9.02, 11.5], [-6.72, 3.47, 12.51], [-4.8, 5.22, 13.16], [-4.8, 0.68, 13.43], [-6.72, 6.98, 14.28], [-6.72, 1.95, 14.52], [-4.8, 9.27, 15.18], [-4.8, 4.24, 15.42], [-6.72, 10.54, 16.27], [-6.72, 6.0, 16.54], [-4.8, 7.75, 17.2], [-6.72, 2.14, 18.23], [-4.8, 0.39, 18.88], [-4.8, 4.93, 19.15], [-6.72, 9.85, 20.0], [-6.72, 3.66, 20.25], [-4.8, 7.56, 20.9], [-4.8, 1.37, 21.15], [-6.72, 6.29, 21.99], [-6.72, 10.83, 22.27], [-4.8, 9.08, 22.92], [-6.68, 3.43, 23.96], [-4.81, 5.17, 24.58], [-4.8, 0.62, 24.92], [-6.75, 6.94, 25.75], [-6.72, 1.92, 26.0], [-4.83, 9.3, 26.67], [-4.79, 4.25, 26.87], [-6.72, 10.52, 27.84], [-6.71, 5.98, 28.0], [-4.82, 7.68, 28.68], [-2.89, 2.08, 6.78], [-0.97, 0.43, 7.47], [-0.97, 4.95, 7.52], [-2.88, 9.77, 8.59], [-2.89, 3.83, 8.7], [-0.96, 7.6, 9.45], [-0.96, 1.31, 9.74], [-2.88, 6.25, 10.49], [-2.89, 10.8, 10.83], [-0.97, 9.02, 11.5], [-2.88, 3.47, 12.51], [-0.96, 5.22, 13.16], [-0.96, 0.68, 13.43], [-2.88, 6.98, 14.28], [-2.88, 1.95, 14.52], [-0.96, 9.27, 15.18], [-0.96, 4.24, 15.42], [-2.88, 10.54, 16.27], [-2.88, 6.0, 16.54], [-0.96, 7.75, 17.2], [-2.88, 2.14, 18.23], [-0.96, 0.39, 18.88], [-0.96, 4.93, 19.15], [-2.88, 9.85, 20.0], [-2.88, 3.66, 20.25], [-0.96, 7.56, 20.9], [-0.96, 1.37, 21.15], [-2.88, 6.29, 21.99], [-2.88, 10.83, 22.27], [-0.96, 9.08, 22.92], [-2.9, 3.43, 23.97], [-0.95, 5.21, 24.58], [-0.97, 0.66, 24.91], [-2.85, 7.01, 25.74], [-2.87, 1.91, 25.99], [-1.02, 9.21, 26.67], [-0.97, 4.2, 26.83], [-2.9, 10.48, 27.78], [-2.89, 5.98, 27.97], [-0.92, 7.68, 28.68], [-10.57, 2.08, 6.78], [-8.65, 0.43, 7.47], [-8.65, 4.95, 7.52], [-10.56, 9.77, 8.59], [-10.56, 3.83, 8.7], [-8.64, 7.6, 9.45], [-8.64, 1.31, 9.74], [-10.56, 6.25, 10.49], [-10.57, 10.8, 10.83], [-8.64, 9.02, 11.5], [-10.56, 3.47, 12.51], [-8.64, 5.22, 13.16], [-8.64, 0.68, 13.43], [-10.56, 6.98, 14.28], [-10.56, 1.95, 14.52], [-8.64, 9.27, 15.18], [-8.64, 4.24, 15.42], [-10.56, 10.54, 16.27], [-10.56, 6.0, 16.54], [-8.64, 7.75, 17.2], [-10.56, 2.14, 18.23], [-8.64, 0.39, 18.88], [-8.64, 4.93, 19.15], [-10.56, 9.85, 20.0], [-10.56, 3.66, 20.25], [-8.64, 7.56, 20.9], [-8.64, 1.37, 21.15], [-10.56, 6.29, 21.99], [-10.56, 10.83, 22.27], [-8.64, 9.08, 22.92], [-10.57, 3.45, 23.92], [-8.63, 5.22, 24.59], [-8.62, 0.67, 24.9], [-10.55, 6.92, 25.71], [-10.56, 1.99, 25.97], [-8.59, 9.3, 26.7], [-8.64, 4.18, 26.82], [-10.55, 10.59, 27.7], [-10.55, 5.98, 27.98], [-8.66, 7.71, 28.69], [-9.84, 5.66, 53.59], [-0.07, 7.69, 53.68], [-0.08, 3.65, 53.68], [-0.71, 8.6, 50.24], [-9.23, 5.66, 50.79], [-0.71, 2.76, 50.23], [-9.37, 0.06, 50.6], [-9.36, 5.67, 47.68], [-9.36, 8.48, 47.68], [-0.72, 5.67, 47.68], [-9.36, 0.06, 47.68], [-9.36, 2.87, 47.68], [-0.72, 0.06, 47.68], [-0.72, 8.48, 44.74], [-9.36, 5.67, 44.74], [-0.72, 2.87, 44.74], [-9.36, 0.06, 44.74], [-9.36, 5.67, 41.81], [-9.36, 8.48, 41.81], [-0.72, 5.67, 41.81], [-9.36, 0.06, 41.81], [-9.36, 2.87, 41.81], [-0.72, 0.06, 41.81], [-0.72, 8.48, 38.87], [-9.36, 5.67, 38.87], [-0.72, 2.87, 38.87], [-9.36, 0.06, 38.87], [-9.36, 5.67, 35.93], [-9.36, 8.48, 35.93], [-0.72, 5.67, 35.93], [-9.36, 0.06, 35.93], [-9.36, 2.87, 35.93], [-0.72, 0.06, 35.93], [-0.65, 8.2, 33.39], [-9.34, 5.68, 32.93], [-0.65, 2.79, 33.13], [-8.99, 0.08, 33.02], [-9.88, 11.28, 30.08], [-10.38, 2.72, 29.79], [-0.83, 10.74, 30.96], [-4.08, 5.66, 53.59], [-5.83, 7.69, 53.68], [-5.84, 3.65, 53.68], [-6.47, 8.6, 50.24], [-3.48, 5.66, 50.79], [-6.47, 2.76, 50.23], [-3.61, 0.06, 50.6], [-3.6, 5.67, 47.68], [-3.6, 8.48, 47.68], [-6.48, 5.67, 47.68], [-3.6, 0.06, 47.68], [-3.6, 2.87, 47.68], [-6.48, 0.06, 47.68], [-6.48, 8.48, 44.74], [-3.6, 5.67, 44.74], [-6.48, 2.87, 44.74], [-3.6, 0.06, 44.74], [-3.6, 5.67, 41.81], [-3.6, 8.48, 41.81], [-6.48, 5.67, 41.81], [-3.6, 0.06, 41.81], [-3.6, 2.87, 41.81], [-6.48, 0.06, 41.81], [-6.48, 8.48, 38.87], [-3.6, 5.67, 38.87], [-6.48, 2.87, 38.87], [-3.6, 0.06, 38.87], [-3.6, 5.67, 35.93], [-3.6, 8.48, 35.93], [-6.48, 5.67, 35.93], [-3.6, 0.06, 35.93], [-3.6, 2.87, 35.93], [-6.48, 0.06, 35.93], [-6.54, 8.34, 33.27], [-3.62, 5.72, 32.99], [-6.53, 2.99, 33.45], [-4.22, 0.1, 32.73], [-4.42, 0.83, 30.01], [-2.77, 2.91, 29.96], [-6.65, 2.36, 29.95]], "largest_force_eV_per_A": 0.055}, "notes_on_the_results": {"warnings": ["RbGeI₃'s bare levels, and so the dipole, are those of its partly filled plane, and may be far from a real surface's. So may the line-up, where the crystals hardly bond.", "The joined cell has rearranged, moving an atom of I in RbGeI₃ by 2.3 Å, and another search could end elsewhere.", "Alone, the slab of RbGeI₃ has rearranged, moving an atom of I by 2.8 Å. Its bare levels are that slab's, and the work is measured against it."]}, "run_times": ["structure search with the learned potential PET-MAD and D3 (200 atoms): 476 s on 16 vCPUs (AMD EPYC).", "r²SCAN+rVV10 potentials and edges of a bulk crystal in our DFT code, 2 runs (5 to 20 atoms): 6 to 12 s each on 16 vCPUs (AMD EPYC, Intel Xeon).", "HSE06 band edges of a bulk crystal in our DFT code, 2 runs (5 to 20 atoms): 18 s each on 16 vCPUs (AMD EPYC).", "r²SCAN+rVV10 relaxation of a slab in our DFT code, 3 runs (80 to 200 atoms): 158 to 1,275 s each on 16 vCPUs (Intel Xeon).", "r²SCAN+rVV10 single point of a slab in our DFT code, 3 runs (80 to 200 atoms): 127 to 258 s each on 16 vCPUs (Intel Xeon)."]}